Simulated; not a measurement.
{"property": "segregation of a dopant, solute or vacancy to a planar fault", "host": "ZnO", "host_structure": "wurtzite", "fault": "I1 stacking fault on (0 0 0 1)", "guest": "Al on a site of Zn, at a charge of +1", "series": ["Guests on sites of Zn at the I1 stacking fault on (0 0 0 1) in wurtzite ZnO"], "definition": "A segregation energy is that of the cell with the guest at a site, less that with it at the reference, 11.4 Å from the fault's middle. A negative one means that the fault binds the guest. The cell has a uniform background of opposite charge, and no free carriers. The record is for this charge alone, which needn't be the stable one. The fault is polar: in r²SCAN an electron's potential energy steps by −0.082 eV across it, as the height rises towards the cation face. So a positive guest lies 0.082 eV higher anywhere above the fault, until free carriers screen the step. Its energies are shifted to count from the crystal on the other side, with the repeated cell's own field taken out. Every method takes r²SCAN's step, so they agree more than they otherwise would.", "method": "r²SCAN, with plane waves and PAW, in a fixed periodic cell of 216 sites, in which the faults lie 23 Å apart and the guest 11.2 Å from its images. The learned potential PET-MAD, which knows no charge, relaxed 24 starts, with the guest or its neighbours pushed off each site. r²SCAN relaxed every atom, from each ideal site, shaken and without symmetry. The plane waves faded out smoothly about a cutoff of 540 eV, with Gaussian smearing of 0.01 eV, and energies are taken to zero width. The k-mesh was 2×2×1, shifted off Γ. The DFT code's search for lower electronic states ran on each final structure, and included magnetic ones. HSE06 and PBEsol repeated the main sites as single points on r²SCAN's structures, at 510 and 510 eV. The structures were scaled by 0.999 for PBEsol, which brings the pure host to that functional's own volume. There is no spin–orbit coupling, and no vibration or temperature. Neighbours are listed out to 2.40 Å, or to 1.22 times the nearest one's distance if that is more.", "known_errors": "No segregation energy has been checked against a measurement. Wider or longer cells moved ten guests' energies by 0.003 eV (3%) on average, and at most by 0.019. A search with about three times the starts, and harder shakes, changed one of 32 cases drawn at random by over 0.01 eV: an interstitial H, by 0.08. None of those guests had a lone pair.", "segregation_energy_on_the_site_nearest_the_fault's_middle_eV": {"r2SCAN": 0.029, "HSE06": 0.028, "PBEsol": 0.026}, "agreement": "The methods agree on the sign. They span 0.003, or 11% of their mean size.", "lowest_site_near_the_fault": {"height_ang": -3.6, "segregation_energy_eV": {"r2SCAN": 0.002, "HSE06": -0.004, "PBEsol": 0.005}}, "sites": [{"height_ang": -0.99, "segregation_energy_eV": {"r2SCAN": 0.029, "HSE06": 0.028, "PBEsol": 0.026}, "r2SCAN": {"without_the_guest": {"stacking": "cubic", "neighbours_ang": "3 O at 1.971, 1 O at 1.983", "bader_charge_e": 1.29}, "neighbours_ang": "4 O at 1.793", "move_off_the_site_ang": 0.01, "bader_charge_e": 2.56, "gap_on_a_mesh_that_misses_the_band_edges_eV": 1.73}}, {"height_ang": 1.62, "segregation_energy_eV": {"r2SCAN": 0.096, "HSE06": 0.1, "PBEsol": 0.094}, "r2SCAN": {"without_the_guest": {"stacking": "hexagonal", "neighbours_ang": "3 O at 1.971, 1 O at 1.978", "bader_charge_e": 1.28}, "neighbours_ang": "4 O at 1.792", "move_off_the_site_ang": 0.01, "bader_charge_e": 2.56, "gap_on_a_mesh_that_misses_the_band_edges_eV": 1.71}}, {"height_ang": -3.6, "segregation_energy_eV": {"r2SCAN": 0.002, "HSE06": -0.004, "PBEsol": 0.005}, "r2SCAN": {"without_the_guest": {"stacking": "hexagonal", "neighbours_ang": "3 O at 1.971, 1 O at 1.978", "bader_charge_e": 1.29}, "neighbours_ang": "4 O at 1.792", "move_off_the_site_ang": 0.0, "bader_charge_e": 2.56, "gap_on_a_mesh_that_misses_the_band_edges_eV": 1.76}}, {"height_ang": 4.23, "segregation_energy_eV": {"r2SCAN": 0.085}, "r2SCAN": {"without_the_guest": {"stacking": "hexagonal", "neighbours_ang": "3 O at 1.971, 1 O at 1.978", "bader_charge_e": 1.29}, "neighbours_ang": "4 O at 1.792", "move_off_the_site_ang": 0.0, "bader_charge_e": 2.56, "gap_on_a_mesh_that_misses_the_band_edges_eV": 1.71}}, {"height_ang": 9.44, "segregation_energy_eV": {"r2SCAN": 0.083}, "r2SCAN": {"without_the_guest": {"stacking": "hexagonal", "neighbours_ang": "3 O at 1.971, 1 O at 1.978", "bader_charge_e": 1.29}, "neighbours_ang": "4 O at 1.792", "move_off_the_site_ang": 0.0, "bader_charge_e": 2.56, "gap_on_a_mesh_that_misses_the_band_edges_eV": 1.73}}, {"height_ang": -11.42, "role": "the reference", "stands_at_eV": 0.0, "r2SCAN": {"without_the_guest": {"stacking": "hexagonal", "neighbours_ang": "3 O at 1.971, 1 O at 1.978", "bader_charge_e": 1.29}, "neighbours_ang": "4 O at 1.792", "move_off_the_site_ang": 0.0, "bader_charge_e": 2.56, "gap_on_a_mesh_that_misses_the_band_edges_eV": 1.76}}], "clean_fault_r2SCAN": {"energy_mJ_per_m2": 34.0, "expansion_along_the_normal_ang": 0.012, "volume_for_each_site_ang3": 11.82}, "perfect_crystal_r2SCAN": {"space_group": "P6_3mc (186)", "unstrained_cell_to_which_the_indices_refer": {"a_ang": 3.236, "b_ang": 3.236, "c_ang": 5.212, "alpha": 90.0, "beta": 90.0, "gamma": 120.0}, "bulk_modulus_at_fixed_shape_and_sites_GPa": 150, "unstrained_gap_eV": 1.26}, "structures_r2SCAN": {"about": "The atoms are those nearest the guest, in Å from it, with z along the fault's normal.", "cell_ang": [[9.707, -5.604, 0.0], [0.0, 11.208, 0.0], [-1.618, 0.934, 23.465]], "at_a_height_of_-0.99_ang": ["Al 0.000 0.000 0.000", "O 1.470 -0.849 -0.573", "O -1.470 -0.849 -0.573", "O 0.000 1.698 -0.573", "O 0.000 0.000 1.795", "Zn 1.613 -0.931 -2.620", "Zn 0.001 -1.876 2.611", "Zn 1.625 0.937 2.611", "Zn -1.613 -0.931 -2.620", "Zn 0.000 1.863 -2.620", "Zn -1.624 0.937 2.611", "O 0.000 0.000 -3.224", "Zn 1.623 2.800 0.005", "Zn 3.236 0.007 0.005", "Zn -1.613 -2.805 0.005", "Zn 1.613 -2.805 0.004", "Zn -3.236 0.007 0.005", "Zn -1.623 2.800 0.005"], "at_the_reference": ["Al 0.000 0.000 0.000", "O -1.470 -0.849 -0.574", "O 0.000 0.000 1.792", "O 1.470 -0.849 -0.575", "O 0.000 1.698 -0.574", "Zn -1.624 -0.938 2.606", "Zn 1.624 -0.937 2.606", "Zn 0.000 1.875 2.605", "Zn 0.000 1.862 -2.622", "Zn -1.613 -0.931 -2.622", "Zn 1.613 -0.932 -2.623", "O 0.000 0.000 -3.226", "Zn 1.627 2.798 -0.001", "Zn 3.236 0.010 -0.001", "Zn -1.609 -2.807 -0.001", "Zn 1.609 -2.807 -0.001", "Zn -3.236 0.010 -0.001", "Zn -1.627 2.798 -0.001"]}, "run_times": ["r²SCAN relaxation of the perfect crystal, in the DFT code (4 atoms): 13 s on 8 vCPUs (AMD EPYC).", "r²SCAN relaxation of a fault, with single points of it and of the perfect crystal, in the DFT code, 2 runs (18 to 38 atoms): 54 to 110 s each on 16 vCPUs (AMD EPYC).", "a search of a guest's sites and forms on the learned potential PET-MAD (216 atoms): 108 s on 16 vCPUs (Intel Xeon).", "r²SCAN runs of the wide cell without a guest, in the DFT code, 2 runs (216 atoms): 17 to 176 s each on 16 vCPUs (AMD EPYC).", "r²SCAN relaxation and single point of a guest at one site, in the DFT code, 6 runs (216 atoms): 349 to 998 s each on 16 vCPUs (AMD EPYC, Intel Xeon).", "HSE06 single points on r²SCAN's structures, in the DFT code (216 atoms): 92 s on one H100.", "PBEsol search for the perfect crystal's volume, in the DFT code (4 atoms): 4 s on 8 vCPUs (AMD EPYC).", "PBEsol single points on r²SCAN's structures, in the DFT code, 4 runs (216 atoms): 221 to 340 s each on 16 vCPUs (Intel Xeon, Intel Xeon 6975P-C)."]}